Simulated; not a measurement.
{"series": "Cu clusters on Si(100)-(2×1), with one F on each dimer atom", "what_changes": "the number of atoms", "about": "These values are gathered from the members' own records, and the series may have further members that aren't given here. A pair of members is compared in the methods that have both. The methods disagree on it if two put it in opposite orders, each by more than any stated margin, and it's otherwise too close to tell if one is within that margin. Signs are counted likewise. A percentage is null where the mean size is within the margin. Agreement between methods doesn't show that they're right.", "quantities": [{"quantity": "energy per atom over the bulk metal, in eV", "methods_and_checks": ["Slab DFT in our DFT code, on the lowest flat and heaped clusters that a search with learned potentials and DFT found. Each semilocal method relaxed those, and any hybrid's or VASP's values are single points. A positive binding is a gain. One that breaks or much stretches a bond of the slab counts as reacted, and is used only where no other was found, or where most clusters react. A cluster is heaped if an atom sits on top of others, or stands over 1.2 Å above one and clearly further from the slab, so an upright one counts. Any other is called flat, and can be tilted, puckered or even three-dimensional. Either may be a saddle. This method missed our own marks against measurements. In r²SCAN+rVV10, dimers' binding on metals had a median error of 47% (0.09 eV; always guessing the measured median gives 34%), too strong in 6 of 14, with the right sign in 10 of 11 changes over 0.1 eV. Lone atoms' binding, nearly all on metals, had a median error of 26% (0.53 eV; always guessing the measured median gives 15%), too strong in 21 of 26, with the right sign in 48 of 62 changes over 0.1 eV. Whether the flat cluster of six is the lower gave the observed wetting in 50 of 59 pairs, and wrongly said 'wets' in 9 and 'does not wet' in 0, while guessing that metals alone are wetted gets 50. No nitride, silica or passivated face was among these. The search can miss a form's lowest cluster, and the slab, its mesh or a sheet's cell can be too small. A search of twice the effort from another seed, on 25 random pairs whose surface mostly stays intact, ended over 0.1 eV lower for 8 of 129 structures and as much higher for 1 (by at most 1.2 eV, or 11% of that one's binding against free atoms). It found 6 forms that the first hadn't, and missed 3. With a denser mesh (and a metal one layer thicker) or a wider sheet, the binding per atom of 12 clusters of four against free atoms moved by at most 0.09 eV (2%). Heaped less flat moved by at most 0.11 eV (10% of its mean size), but for one case whose new search missed the lowest heap, by 2.0 eV."], "members": [{"member": "2 atoms", "note": "The surface reacts, and a lower structure may well have been missed.", "r²SCAN+rVV10": 1.41, "PBEsol": 1.35, "rev-vdW-DF2": 1.33}, {"member": "3 atoms", "note": "The surface reacts, and a lower structure may well have been missed.", "r²SCAN+rVV10": 1.24, "PBEsol": 1.14, "rev-vdW-DF2": 1.17}], "agreement": {"margin": 0.04, "all methods": {"on_each_member's_sign": {"agree": 2, "disagree": 0}, "on_each_pair's_order": {"agree": 1, "disagree": 0}}, "PBEsol against r²SCAN+rVV10": {"on_each_member's_sign": {"agree": 2, "disagree": 0}, "on_each_pair's_order": {"agree": 1, "disagree": 0}, "mean_difference": -0.08, "mean_absolute_difference_as_percent_of_the_mean_size": 6.0, "mean_absolute_difference_in_changes_between_members_as_percent_of_their_mean_size": 23.5}, "rev-vdW-DF2 against r²SCAN+rVV10": {"on_each_member's_sign": {"agree": 2, "disagree": 0}, "on_each_pair's_order": {"agree": 1, "disagree": 0}, "mean_difference": -0.075, "mean_absolute_difference_as_percent_of_the_mean_size": 5.7, "mean_absolute_difference_in_changes_between_members_as_percent_of_their_mean_size": 5.9}}}]}